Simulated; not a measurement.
{"series": "Paramagnetic defects on a site of Zr in monoclinic ZrO₂, at the charge -1", "what_changes": "what is there (a small v is a vacancy)", "about": "These values are gathered from the members' own records, and the series may have further members that aren't given here. A pair of members is compared in the methods that have both. The methods disagree on it if two put it in opposite orders, each by more than any stated margin, and it's otherwise too close to tell if one is within that margin. Signs are counted likewise. A percentage is null where the mean size is within the margin. Agreement between methods doesn't show that they're right.", "quantities": [{"quantity": "the principal hyperfine coupling of ¹⁷O, for the shell and along the axis where it's largest in HSE06, in MHz", "methods_and_checks": ["These are calculated by DFT in VASP, in HSE06, a dielectric-dependent PBE0, r²SCAN and PBEsol, all at HSE06's static structure, with no spin–orbit coupling. Even in the hybrids, a small isotropic part can be off by tens of per cent or more for that reason, as each record's tests on radicals show. Each cell has one k-point. For the same spin density a coupling goes as 1/S. Against measured couplings, HSE06's median error in size was 7% for nuclei other than transition-metal guests' own, which passed our check, and 39% for those, which missed it: d³ and d⁵ ions were too small, and the d⁷ and d⁸ ions of Co, Ni and Cu too large."], "members": [{"member": "Ba_Zr, S = 1/2", "note": "a small coupling of Zr is rough; never the lowest charge", "HSE06": -254.0, "DD-PBE0": -247.0, "r²SCAN": -272.0, "PBEsol": -210.0}, {"member": "Be_Zr, S = 1/2", "note": "a small coupling of Zr is rough; never the lowest charge", "HSE06": -244.0, "DD-PBE0": -234.0, "r²SCAN": -265.0, "PBEsol": -183.0}, {"member": "Ca_Zr, S = 1/2", "note": "a small coupling of Zr is rough; never the lowest charge", "HSE06": -291.0, "DD-PBE0": -282.0, "r²SCAN": -309.0, "PBEsol": -183.0}, {"member": "Cd_Zr, S = 1/2", "note": "a small coupling of Zr is rough; never the lowest charge", "HSE06": -265.0, "DD-PBE0": -255.0, "r²SCAN": -282.0, "PBEsol": -186.0}, {"member": "Co_Zr, S = 2", "note": "a small coupling of Zr is rough", "HSE06": -27.6, "DD-PBE0": -26.9, "r²SCAN": -29.6, "PBEsol": -23.5}, {"member": "Cr_Zr, S = 3/2", "note": "a small coupling of Zr is rough", "HSE06": 6.81, "DD-PBE0": 6.61, "r²SCAN": 4.34, "PBEsol": 6.88}, {"member": "Fe_Zr, S = 5/2", "note": "a small coupling of Zr is rough", "HSE06": -19.7, "DD-PBE0": -19.6, "r²SCAN": -21.5, "PBEsol": -18.3}, {"member": "Ge_Zr, S = 1/2", "note": "a small coupling of Zr is rough; never the lowest charge", "HSE06": -89.2, "DD-PBE0": -88.3, "r²SCAN": -88.1, "PBEsol": -80.7}, {"member": "Hg_Zr, S = 1/2", "note": "a small coupling of Zr is rough; never the lowest charge", "HSE06": -176.0, "DD-PBE0": -165.0, "r²SCAN": -166.0, "PBEsol": -121.0}, {"member": "Mg_Zr, S = 1/2", "note": "a small coupling of Zr is rough; never the lowest charge", "HSE06": -300.0, "DD-PBE0": -292.0, "r²SCAN": -326.0, "PBEsol": -202.0}, {"member": "Mn_Zr, S = 2", "note": "a small coupling of Zr is rough", "HSE06": -16.5, "DD-PBE0": -16.7, "r²SCAN": -18.6, "PBEsol": -17.1}, {"member": "Mo_Zr, S = 3/2", "note": "a small coupling of Zr is rough", "HSE06": -14.0, "DD-PBE0": -14.1, "r²SCAN": -15.2, "PBEsol": -14.3}, {"member": "Nb_Zr, S = 1", "note": "a small coupling of Zr is rough; the PAW file's error in its metal's a is large", "HSE06": 6.04, "DD-PBE0": 5.83, "r²SCAN": 1.78, "PBEsol": 6.06}, {"member": "Ni_Zr, S = 1/2", "note": "a small coupling of Zr is rough; the PAW file's error in its metal's a is large", "HSE06": -73.7, "DD-PBE0": -75.7, "r²SCAN": -83.1, "PBEsol": -85.0}, {"member": "Os_Zr, S = 1/2", "note": "a small coupling of Zr is rough; the PAW file's error in its metal's a is large", "HSE06": -42.0, "DD-PBE0": -42.2, "r²SCAN": -45.6, "PBEsol": -43.7}, {"member": "Pb_Zr, S = 1/2", "note": "a small coupling of Zr is rough; never the lowest charge", "HSE06": -105.0, "DD-PBE0": -103.0, "r²SCAN": -104.0, "PBEsol": -86.7}, {"member": "Pd_Zr, S = 1/2", "note": "a small coupling of Zr is rough", "HSE06": -128.0, "DD-PBE0": -127.0, "r²SCAN": -133.0, "PBEsol": -122.0}, {"member": "Pt_Zr, S = 1/2", "note": "a small coupling of Zr is rough; the PAW file's error in its metal's a is large; never the lowest charge", "HSE06": -148.0, "DD-PBE0": -147.0, "r²SCAN": -153.0, "PBEsol": -141.0}, {"member": "Ru_Zr, S = 1/2", "note": "a small coupling of Zr is rough", "HSE06": -33.9, "DD-PBE0": -34.2, "r²SCAN": -38.2, "PBEsol": -37.1}, {"member": "Si_Zr, S = 1/2", "note": "a small coupling of Zr is rough", "HSE06": -80.2, "DD-PBE0": -79.8, "r²SCAN": -80.5, "PBEsol": -76.1}, {"member": "Sn_Zr, S = 1/2", "note": "a small coupling of Zr is rough; never the lowest charge", "HSE06": -123.0, "DD-PBE0": -121.0, "r²SCAN": -119.0, "PBEsol": -101.0}, {"member": "Sr_Zr, S = 1/2", "note": "a small coupling of Zr is rough; never the lowest charge", "HSE06": -235.0, "DD-PBE0": -228.0, "r²SCAN": -254.0, "PBEsol": -187.0}, {"member": "Tc_Zr, S = 1", "note": "a small coupling of Zr is rough", "HSE06": -18.3, "DD-PBE0": -18.4, "r²SCAN": -20.2, "PBEsol": -19.3}, {"member": "Ti_Zr, S = 1/2", "note": "a small coupling of Zr is rough; the PAW file's error in its metal's a is large", "HSE06": 7.11, "DD-PBE0": 6.99, "r²SCAN": 5.3, "PBEsol": 7.24}, {"member": "V_Zr, S = 1", "note": "a small coupling of Zr is rough", "HSE06": 6.15, "DD-PBE0": 6.08, "r²SCAN": 3.23, "PBEsol": 7.26}, {"member": "W_Zr, S = 3/2", "note": "a small coupling of Zr is rough; the PAW file's error in its metal's a is large", "HSE06": -16.7, "DD-PBE0": -16.8, "r²SCAN": -17.6, "PBEsol": -15.8}, {"member": "Zn_Zr, S = 1/2", "note": "a small coupling of Zr is rough; never the lowest charge", "HSE06": -275.0, "DD-PBE0": -265.0, "r²SCAN": -297.0, "PBEsol": -199.0}, {"member": "v_Zr, S = 1/2", "note": "a small coupling of Zr is rough; perhaps not the lowest state", "HSE06": -268.0, "DD-PBE0": -259.0, "r²SCAN": -295.0, "PBEsol": -213.0}], "agreement": {"margin": 1.0, "all methods": {"on_each_member's_sign": {"agree": 28, "disagree": 0}, "on_each_pair's_order": {"agree": 354, "disagree": 14, "too_close_to_tell": 10}}, "DD-PBE0 against HSE06": {"on_each_member's_sign": {"agree": 28, "disagree": 0}, "on_each_pair's_order": {"agree": 372, "disagree": 0, "too_close_to_tell": 6}, "mean_difference": 3.05, "mean_absolute_difference_as_percent_of_the_mean_size": 2.8, "mean_absolute_difference_in_changes_between_members_as_percent_of_their_mean_size": 3.7}, "r²SCAN against HSE06": {"on_each_member's_sign": {"agree": 28, "disagree": 0}, "on_each_pair's_order": {"agree": 371, "disagree": 1, "too_close_to_tell": 6}, "mean_difference": -7.17, "mean_absolute_difference_as_percent_of_the_mean_size": 7.1, "mean_absolute_difference_in_changes_between_members_as_percent_of_their_mean_size": 8.5}, "PBEsol against HSE06": {"on_each_member's_sign": {"agree": 28, "disagree": 0}, "on_each_pair's_order": {"agree": 354, "disagree": 14, "too_close_to_tell": 10}, "mean_difference": 24.3, "mean_absolute_difference_as_percent_of_the_mean_size": 21.9, "mean_absolute_difference_in_changes_between_members_as_percent_of_their_mean_size": 29.0}}}, {"quantity": "the principal hyperfine coupling of ⁹¹Zr, for the shell and along the axis where it's largest in HSE06, in MHz", "methods_and_checks": ["These are calculated by DFT in VASP, in HSE06, a dielectric-dependent PBE0, r²SCAN and PBEsol, all at HSE06's static structure, with no spin–orbit coupling. Even in the hybrids, a small isotropic part can be off by tens of per cent or more for that reason, as each record's tests on radicals show. Each cell has one k-point. For the same spin density a coupling goes as 1/S. Against measured couplings, HSE06's median error in size was 7% for nuclei other than transition-metal guests' own, which passed our check, and 39% for those, which missed it: d³ and d⁵ ions were too small, and the d⁷ and d⁸ ions of Co, Ni and Cu too large."], "members": [{"member": "Ba_Zr, S = 1/2", "note": "a small coupling of Zr is rough; never the lowest charge", "HSE06": 13.7, "DD-PBE0": 12.9, "r²SCAN": 12.2, "PBEsol": 10.1}, {"member": "Be_Zr, S = 1/2", "note": "a small coupling of Zr is rough; never the lowest charge", "HSE06": -36.3, "DD-PBE0": -36.9, "r²SCAN": -35.4, "PBEsol": -35.0}, {"member": "Ca_Zr, S = 1/2", "note": "a small coupling of Zr is rough; never the lowest charge", "HSE06": 13.4, "DD-PBE0": 12.6, "r²SCAN": 12.6, "PBEsol": 9.23}, {"member": "Cd_Zr, S = 1/2", "note": "a small coupling of Zr is rough; never the lowest charge", "HSE06": 13.7, "DD-PBE0": 13.1, "r²SCAN": 12.8, "PBEsol": 10.6}, {"member": "Co_Zr, S = 2", "note": "a small coupling of Zr is rough", "HSE06": -6.74, "DD-PBE0": -6.88, "r²SCAN": -6.63, "PBEsol": -7.47}, {"member": "Cr_Zr, S = 3/2", "note": "a small coupling of Zr is rough", "HSE06": -4.69, "DD-PBE0": -4.96, "r²SCAN": -4.37, "PBEsol": -5.69}, {"member": "Fe_Zr, S = 5/2", "note": "a small coupling of Zr is rough", "HSE06": -4.33, "DD-PBE0": -4.46, "r²SCAN": -4.29, "PBEsol": -5.2}, {"member": "Ge_Zr, S = 1/2", "note": "a small coupling of Zr is rough; never the lowest charge", "HSE06": -9.86, "DD-PBE0": -10.0, "r²SCAN": -9.08, "PBEsol": -9.29}, {"member": "Hg_Zr, S = 1/2", "note": "a small coupling of Zr is rough; never the lowest charge", "HSE06": -21.8, "DD-PBE0": -21.2, "r²SCAN": -19.3, "PBEsol": -19.7}, {"member": "Mg_Zr, S = 1/2", "note": "a small coupling of Zr is rough; never the lowest charge", "HSE06": 13.4, "DD-PBE0": 12.5, "r²SCAN": 12.2, "PBEsol": 9.42}, {"member": "Mn_Zr, S = 2", "note": "a small coupling of Zr is rough", "HSE06": -3.96, "DD-PBE0": -4.02, "r²SCAN": -3.7, "PBEsol": -4.66}, {"member": "Mo_Zr, S = 3/2", "note": "a small coupling of Zr is rough", "HSE06": -4.73, "DD-PBE0": -4.83, "r²SCAN": -4.23, "PBEsol": -5.66}, {"member": "Nb_Zr, S = 1", "note": "a small coupling of Zr is rough; the PAW file's error in its metal's a is large", "HSE06": -3.88, "DD-PBE0": -3.75, "r²SCAN": -3.24, "PBEsol": -4.66}, {"member": "Ni_Zr, S = 1/2", "note": "a small coupling of Zr is rough; the PAW file's error in its metal's a is large", "HSE06": 7.63, "DD-PBE0": 6.12, "r²SCAN": 5.97, "PBEsol": 1.35}, {"member": "Os_Zr, S = 1/2", "note": "a small coupling of Zr is rough; the PAW file's error in its metal's a is large", "HSE06": -13.7, "DD-PBE0": -14.2, "r²SCAN": -13.0, "PBEsol": -18.4}, {"member": "Pb_Zr, S = 1/2", "note": "a small coupling of Zr is rough; never the lowest charge", "HSE06": -6.07, "DD-PBE0": -5.41, "r²SCAN": -4.79, "PBEsol": -4.81}, {"member": "Pd_Zr, S = 1/2", "note": "a small coupling of Zr is rough", "HSE06": -8.57, "DD-PBE0": -8.04, "r²SCAN": -7.5, "PBEsol": -8.28}, {"member": "Pt_Zr, S = 1/2", "note": "a small coupling of Zr is rough; the PAW file's error in its metal's a is large; never the lowest charge", "HSE06": -7.15, "DD-PBE0": -6.4, "r²SCAN": -5.81, "PBEsol": -6.65}, {"member": "Ru_Zr, S = 1/2", "note": "a small coupling of Zr is rough", "HSE06": -13.4, "DD-PBE0": -13.9, "r²SCAN": -13.4, "PBEsol": -17.7}, {"member": "Si_Zr, S = 1/2", "note": "a small coupling of Zr is rough", "HSE06": -10.6, "DD-PBE0": -10.3, "r²SCAN": -9.41, "PBEsol": -10.0}, {"member": "Sn_Zr, S = 1/2", "note": "a small coupling of Zr is rough; never the lowest charge", "HSE06": 4.66, "DD-PBE0": 5.03, "r²SCAN": 5.28, "PBEsol": 6.19}, {"member": "Sr_Zr, S = 1/2", "note": "a small coupling of Zr is rough; never the lowest charge", "HSE06": 16.5, "DD-PBE0": 15.3, "r²SCAN": 13.9, "PBEsol": 11.0}, {"member": "Tc_Zr, S = 1", "note": "a small coupling of Zr is rough", "HSE06": -7.25, "DD-PBE0": -7.49, "r²SCAN": -7.34, "PBEsol": -9.88}, {"member": "Ti_Zr, S = 1/2", "note": "a small coupling of Zr is rough; the PAW file's error in its metal's a is large", "HSE06": -4.8, "DD-PBE0": -4.97, "r²SCAN": -4.05, "PBEsol": -6.22}, {"member": "V_Zr, S = 1", "note": "a small coupling of Zr is rough", "HSE06": -2.86, "DD-PBE0": -2.9, "r²SCAN": -2.78, "PBEsol": -3.96}, {"member": "W_Zr, S = 3/2", "note": "a small coupling of Zr is rough; the PAW file's error in its metal's a is large", "HSE06": -4.32, "DD-PBE0": -4.31, "r²SCAN": -3.38, "PBEsol": -4.75}, {"member": "Zn_Zr, S = 1/2", "note": "a small coupling of Zr is rough; never the lowest charge", "HSE06": 14.2, "DD-PBE0": 13.4, "r²SCAN": 13.6, "PBEsol": 10.9}, {"member": "v_Zr, S = 1/2", "note": "a small coupling of Zr is rough; perhaps not the lowest state", "HSE06": 4.37, "DD-PBE0": 4.29, "r²SCAN": 5.29, "PBEsol": 4.94}], "agreement": {"margin": 1.0, "all methods": {"on_each_member's_sign": {"agree": 28, "disagree": 0}, "on_each_pair's_order": {"agree": 316, "disagree": 4, "too_close_to_tell": 58}}, "DD-PBE0 against HSE06": {"on_each_member's_sign": {"agree": 28, "disagree": 0}, "on_each_pair's_order": {"agree": 333, "disagree": 0, "too_close_to_tell": 45}, "mean_difference": -0.222, "mean_absolute_difference_as_percent_of_the_mean_size": 4.7, "mean_absolute_difference_in_changes_between_members_as_percent_of_their_mean_size": 4.9}, "r²SCAN against HSE06": {"on_each_member's_sign": {"agree": 28, "disagree": 0}, "on_each_pair's_order": {"agree": 328, "disagree": 0, "too_close_to_tell": 50}, "mean_difference": 0.2, "mean_absolute_difference_as_percent_of_the_mean_size": 8.8, "mean_absolute_difference_in_changes_between_members_as_percent_of_their_mean_size": 9.1}, "PBEsol against HSE06": {"on_each_member's_sign": {"agree": 28, "disagree": 0}, "on_each_pair's_order": {"agree": 317, "disagree": 4, "too_close_to_tell": 57}, "mean_difference": -1.46, "mean_absolute_difference_as_percent_of_the_mean_size": 21.1, "mean_absolute_difference_in_changes_between_members_as_percent_of_their_mean_size": 20.2}}}]}